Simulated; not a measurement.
{"formula": "Li7MnN4", "space_group": "P4_2/nmc", "property": "Bader charges", "method": {"name": "r²SCAN, with Bader's analysis of the density", "program": "our DFT code", "known_error": "In our tests on over 100 crystals, our DFT code's and VASP's mean charges of an element differed by 0.01 e in the median, and by about 0.3 e at most, in perchlorates, where our DFT code's match a calculation with all the electrons."}, "notes": ["A Bader charge is not an oxidation state: in a salt it's usually smaller, and in an alloy it also counts how the atoms share the space.", "Our own script averages the atoms' charges, and gives any maximum of the density on a bond between two like atoms of a non-metal or metalloid to those atoms.", "The remaining notes are on the crystal's structure and ground state.", "r²SCAN can choose the wrong magnetic order, or give one to a crystal that really has none."], "caution": "The crystal's structure or ground state is in some doubt; see the notes after the results.", "values": {"mean_charges_e": {"Li": 0.86, "Mn": 1.49, "N": -1.87}, "mean_basin_volumes_Å3": {"Li": 3.0, "Mn": 8.5, "N": 19.3}}, "structure": {"origin_choice": 2, "cell": {"a": 6.67, "c": 4.807}, "sites": [["Li", "2a", 0.75, 0.25, 0.75], ["Li", "4d", 0.25, 0.25, 0.1539], ["Li", "8f", 0.0121, 0.9879, 0.25], ["Mn", "2b", 0.75, 0.25, 0.25], ["N", "8g", 0.25, 0.5257, 0.9591]], "relaxed_in": "r²SCAN", "starting_structure": "a guess, made by putting other elements into another crystal's structure, and relaxing or resizing it with learned potentials"}, "ground_state": {"method": "r²SCAN", "program": "our DFT code", "energy_above_hull_meV_per_atom": 0, "magnetic_order": "antiferromagnetic"}, "notes_on_the_results": {"notes": ["The remaining notes are on the crystal's structure and ground state.", "Without a U, the gap in r²SCAN of a compound with moments on an open d shell can be several times too narrow."]}, "run_times": {"this_property": ["Our DFT code, r²SCAN single point with Bader charges (48 atoms, 96 k-points, spin-polarised): 43 s on 16 vCPUs (Intel Xeon)."]}}